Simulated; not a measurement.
{"formula": "Y6OsCl10", "space_group": "P-1", "property": "magnetic ground state among collinear orders", "method": {"name": "r²SCAN+rVV10", "program": "dft", "known_error": "On insulators without a U in our tests, it told rightly whether a magnet has a net moment or is an antiferromagnet in 124 of 135, missed measured ordered moments by 0.4 μB on average, and gave an order to 9 of 22 that really have none. Its competing phases and elements may have used any of our builds. Put on one zero, their energies agreed within 0.13 meV per atom in nine of ten, but about one magnetic run in fifty ended in another state."}, "notes": ["The moments are spins alone, and a site's is that within a sphere whose radius is about 0.4 of its atom's shortest bond.", "A label such as Y1 counts that element's sites, in the structure's order.", "The values leave out spin–orbit coupling."], "caution": "Some of these results are doubtful; see the notes after them.", "values": {"magnetic_order": "antiferromagnetic", "kind_of_order_is_decided_in_this_method": true, "net_moment_μB_per_formula_unit": 0.0, "site_moments_μB": {"Y1": [0.1, -0.1], "Y2": [0.1, -0.1], "Y3": [0.09, -0.09], "Os": [0.1, -0.1], "Cl1": [0.01, -0.01], "Cl2": [0.01, -0.01], "Cl3": [0.01, -0.01], "Cl4": [0.01, -0.01]}, "list_of_orders": [{"order": "the ground state's order (spins opposed in all of the Os–Y2 pairs at 2.61 Å, all of the Y2–Y2 pairs at 4.18 Å, all of the Y1–Y1 pairs at 4.21 Å, all of the Y1–Y3 pairs at 4.27 Å, all of the Y2–Y3 pairs at 5.55 Å, all of the Y1–Y2 pairs at 5.57 Å and all at 5.73 Å)", "energy_meV_per_magnetic_atom": -2.2}, {"order": "spins opposed in all of the Os–Y2 pairs at 2.61 Å, none of the Y2–Y2 pairs at 4.18 Å, all of the Y1–Y1 pairs at 4.21 Å, all of the Y1–Y3 pairs at 4.27 Å, none of the Y2–Y3 pairs at 5.55 Å, all of the Y1–Y2 pairs at 5.57 Å and all at 5.73 Å", "energy_meV_per_magnetic_atom": -2.2}, {"order": "spins opposed in all of the Os–Y2 pairs at 2.61 Å, all of the Y2–Y2 pairs at 4.18 Å, all of the Y1–Y1 pairs at 4.21 Å, none of the Y1–Y3 pairs at 4.27 Å, all of the Y2–Y3 pairs at 5.55 Å, all of the Y1–Y2 pairs at 5.57 Å and none at 5.73 Å", "energy_meV_per_magnetic_atom": -1.7}, {"order": "parallel spins", "energy_meV_per_magnetic_atom": 0}]}, "structure": {"cell": {"a": 7.06, "b": 8.712, "c": 8.699, "alpha": 110.03, "beta": 97.16, "gamma": 107.44}, "sites": [["Y", "2i", 0.0198, 0.6849, 0.8924], ["Y", "2i", 0.1357, 0.0504, 0.7491], ["Y", "2i", 0.3888, 0.1554, 0.2016], ["Os", "1a", 0, 0, 0], ["Cl", "2i", 0.0973, 0.3734, 0.834], ["Cl", "2i", 0.1911, 0.7309, 0.6342], ["Cl", "2i", 0.2563, 0.0804, 0.4597], ["Cl", "2i", 0.3742, 0.4744, 0.2875], ["Cl", "2i", 0.4462, 0.8222, 0.0788]], "relaxed_in": "r²SCAN+rVV10", "starting_structure": "a guess, made by putting other elements into another crystal's structure, and relaxing or resizing it with learned potentials"}, "ground_state": {"method": "r²SCAN+rVV10", "program": "dft", "energy_above_hull_meV_per_atom": 34}, "notes_on_the_results": {"notes": ["By their coarse meshes of k-points, the list's energies can be several meV off.", "Spins are opposed in all of the Os–Y2 pairs at 2.61 Å and in all of the Os–Y1 pairs at 2.63 Å. The pairs that Cl bridges at over 140° are Y–Cl–Y at 5.55 to 5.73 Å (173 to 178°), all opposed. Each spin is spread over several atoms or lies between them. The spin density's absolute value adds up to 2.13 μB per formula unit, and the moments within atomic spheres, without their signs, to 0.74. The state that counts as parallel spins has a net moment of 2.00 μB per formula unit.", "This is the lowest state found from 25 collinear starts. The list's distances and energies, per Y or Os atom, are from rougher runs with fewer k-points, on the structure relaxed from parallel spins. With the two compared states relaxed and with the full k-points, this state lies 3.3 meV per Y or Os atom below parallel spins. The list leaves out the starts that lost their opposed spins, or that were compared only on other k-points, and some higher states.", "The ground state's band edges weren't searched for again with spin–orbit coupling, so its gap with that may be too wide.", "In r²SCAN+rVV10, a gap as narrow as this crystal's is often half the real one, or less.", "Another opposed order of its spins, which wasn't relaxed, may lie as low, and would have somewhat different moments and bands."]}}